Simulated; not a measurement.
{"material": "R-3m CdCN₂(01-12) on I4/mmm Ba₄Sb₂O(001)", "family": "junctions of semiconductors and insulators", "design": {"substrate": "Ba4Sb2O", "film": "CdCN2", "fit": 1}, "method": "One abrupt interface between two stoichiometric slabs in vacuum, at 0 K, with the film strained to the substrate. Indices are on the axes of each space group's standard setting. Each crystal was relaxed beforehand in r²SCAN+rVV10 in VASP. The learned potential PET-MAD ranked its faces and endings, and with D3 chose the arrangement, and but for magnetic metals and some other magnets set the film's thinning and inner displacements and each slab's far face, which DFT holds as they are. r²SCAN+rVV10 in our DFT code (PAW, 480 eV, dipole correction) relaxed up to 6 Å on each side of the interface, and the same atoms of each slab alone, for up to three pairs of endings. The values are those of the pair with the highest work of separation less the cost of its two cuts, which is the potential's less what the bare slabs gain in DFT. Band edges are those of the unstrained bulk crystals in HSE06, plus any spin–orbit shift from r²SCAN in VASP, lined up by the atoms' potentials in each slab's middle, and followed to the interface along any field there.", "check_against_measurements": {"summary": "The valence offsets were compared with published measurements on 103 pairs, whatever face was measured, and the conduction offsets on 40, many of them derived from measured gaps. They were 0.91 and 0.93 eV off (root mean square). Half of the valence offsets were within 0.38 eV, but 19 missed by over 1 eV, and the worst by 3.9 eV. Sorted afterwards, those with a face that is said to be made neutral by a partly filled plane, or with a warning of a field, did no better than predicting no change, and those with a gap of over 6 eV were about 1.2 eV off. The work and the dipole are unchecked. About a fifth of the library was added after this comparison: most of its magnets, ordered alloys and semimetals, every crystal of over 24 atoms, and those with Pr, Nd or a noble gas.", "properties": {"valence offset": {"bar": "missed, with a mean error in a change of 0.92 eV, against a bar of 0.35 and 1.76 for predicting no change", "least_change_taken_as_resolved": "0.95 eV"}, "conduction offset": {"bar": "missed, with a mean error in a change of 0.70 eV, against a bar of 0.35 and 1.42 for predicting no change", "least_change_taken_as_resolved": "0.95 eV"}}}, "known_limit": "Our DFT code often warns that a k-mesh, which is shifted off Γ, lacks the crystal's symmetry. For 107 bulk crystals with that warning, the HSE06 gaps were within 0.1 eV of VASP's. Its effect on the slabs is untested.", "warnings": ["Nothing tests how far the two crystals would react in time, or whether this interface could be grown. Other faces, endings or oxygen contents can give very different values."], "substrate": {"formula": "Ba4Sb2O", "space_group": "I4/mmm", "lattice_lengths_A": [5.251, 5.251, 18.231], "face": "(001)", "cells_in_the_ending": 1, "outer_planes_before_relaxing": "Ba, Sb at 0.6 Å", "on_the_relaxed_bare_face": "each element's outermost atom lies at a depth of 0.0 Å for Ba, 0.5 Å for Sb and 2.6 Å for O", "hse06_gap_eV": 0.96, "r2scan_rvv10_gap_without_spin_orbit_coupling_eV": 0.91, "spin_orbit_coupling_included": true, "bare_ionisation_energy_eV": 3.44, "bare_electron_affinity_eV": 2.49}, "film": {"formula": "CdCN2", "space_group": "R-3m", "lattice_lengths_A": [3.533, 3.533, 14.586], "face": "(01-12)", "cells_in_the_ending": 1, "outer_planes_before_relaxing": "N, CdC at 0.5 Å, N at 1.0 Å, N at 2.8 Å", "on_the_relaxed_bare_face": "each element's outermost atom lies at a depth of 0.0 Å for N, 0.4 Å for C and 0.5 Å for Cd", "note": "The lattice lengths are the unstrained crystal's, and the bare levels the strained film's.", "hse06_gap_eV": 3.6, "r2scan_rvv10_gap_without_spin_orbit_coupling_eV": 2.73, "spin_orbit_coupling_included": true, "bare_ionisation_energy_eV": 5.74, "bare_electron_affinity_eV": 2.14}, "fit": "3 cells of CdCN₂(01-12) on 2 of Ba₄Sb₂O(001), with [01-1-1] along [010], in 55.2 Å² and 126 atoms; the film is strained by −0.4% and −0.9% in the plane and +1.2% along its normal", "values": {"valence_offset_eV": -1.15, "conduction_offset_eV": 1.5, "work_of_separation_J_per_m2": 0.9, "shortest_distance_across_A": 2.67, "interface_dipole_eV": 1.15, "alignment": "straddling (type I), with the lower conduction edge in Ba₄Sb₂O and the higher valence edge in Ba₄Sb₂O"}, "standard_errors": {}, "definitions": {"valence_offset_eV": "The film's valence edge less the substrate's.", "conduction_offset_eV": "The film's conduction edge less the substrate's.", "work_of_separation_J_per_m2": "The energy to part the interface into two relaxed slabs, with the film still strained.", "shortest_distance_across_A": "The shortest distance between an atom of the substrate and one of the film.", "interface_dipole_eV": "How far joining raises the film's levels against the substrate's, from where a common vacuum level puts them."}, "search": ["the learned potential PET-MAD, with D3's dispersion, relaxed 32 placings, and has a work of separation of 0.82 J/m² for this one", "Ba₄Sb₂O ends, before relaxing and in one cell of its face, in Ba, Sb at 0.6 Å", "CdCN₂ ends, before relaxing and in one cell of its face, in N, CdC at 0.5 Å, N at 1.0 Å, N at 2.8 Å"], "other_endings": [], "bonding": "shortest distance across 2.67 Å (N–Ba, the film's atom first); contacts within 1.17 times their covalent radii and 0.7 Å of both atoms' shortest: N–Ba 5.4 per nm² at 2.67–2.77 Å, C–Ba 5.4 per nm² at 2.94–3.18 Å, Cd–Sb 3.6 per nm² at 3.03 Å", "structure": {"cell_A": [[5.251, 0.0, 0.0], [0.0, 10.503, 0.0], [0.0, 0.0, 57.6]], "symbols": "Ba Sb Ba Ba O Sb Ba Ba Sb Ba Ba O Sb Ba Ba Sb Ba Ba O Sb Ba Ba Sb Ba Ba O Sb Ba Ba Sb Ba Ba O Sb Ba Ba Sb Ba Ba O Sb Ba N Cd C N N Cd C N N Cd C N N Cd C N N Cd C N N Cd C N N Cd C N N Cd C N N Cd C N N Cd C N N Cd C N N Cd C N N Cd C N N Cd C N N Cd C N N Cd C N N Cd C N N Cd C N N Cd C N N Cd C N N Cd C N", "substrate_atoms": 42, "positions_from_the_learned_potential_A": [[5.25, 5.25, 6.51], [2.63, 2.63, 7.08], [2.62, 10.5, 9.5], [0.0, 2.63, 9.5], [0.01, 0.0, 9.15], [2.63, 2.63, 12.14], [0.0, 0.0, 12.73], [2.63, 2.63, 15.63], [5.25, 5.25, 16.23], [0.0, 2.63, 18.74], [2.63, 0.0, 18.74], [2.63, 2.63, 18.74], [0.0, 0.0, 21.25], [2.63, 2.63, 21.85], [5.25, 5.25, 24.75], [2.63, 2.63, 25.35], [2.62, 10.5, 27.89], [0.0, 2.6, 27.84], [5.24, 10.5, 27.61], [2.63, 2.66, 30.36], [5.17, 10.49, 31.13], [5.25, 0.0, 6.51], [2.63, 7.88, 7.08], [2.62, 5.25, 9.5], [0.0, 7.88, 9.5], [0.01, 5.25, 9.15], [2.63, 7.88, 12.14], [0.0, 5.25, 12.73], [2.63, 7.88, 15.63], [5.25, 10.5, 16.23], [0.0, 7.88, 18.74], [2.63, 5.25, 18.74], [2.63, 7.88, 18.74], [0.0, 5.25, 21.25], [2.63, 7.88, 21.85], [5.25, 10.5, 24.75], [2.63, 7.88, 25.35], [2.64, 5.25, 27.78], [0.0, 7.9, 27.84], [0.01, 5.25, 27.82], [2.63, 7.83, 30.36], [0.12, 5.25, 30.76], [5.0, 5.32, 51.09], [1.14, 3.57, 50.65], [3.84, 5.32, 50.74], [2.66, 5.32, 50.37], [0.97, 7.07, 48.3], [2.47, 5.31, 47.94], [5.09, 3.56, 47.86], [3.94, 3.56, 47.42], [2.11, 5.36, 45.59], [3.62, 3.54, 45.07], [1.0, 5.29, 45.07], [5.14, 5.21, 44.55], [3.29, 7.11, 42.74], [4.8, 5.29, 42.21], [2.18, 3.54, 42.21], [1.07, 3.46, 41.69], [4.47, 5.36, 39.88], [0.73, 3.54, 39.36], [3.36, 5.29, 39.36], [2.25, 5.21, 38.83], [0.38, 6.97, 36.96], [1.96, 5.26, 36.43], [4.52, 3.53, 36.44], [3.42, 3.5, 35.91], [1.56, 5.25, 33.98], [3.0, 3.41, 33.28], [0.37, 5.25, 33.69], [4.45, 5.25, 33.3], [5.0, 8.82, 51.09], [1.14, 7.07, 50.65], [3.84, 8.82, 50.74], [2.66, 8.82, 50.37], [0.97, 0.07, 48.3], [2.47, 8.82, 47.94], [5.09, 7.07, 47.86], [3.94, 7.06, 47.42], [2.11, 8.86, 45.59], [3.62, 7.04, 45.07], [1.0, 8.79, 45.07], [5.14, 8.71, 44.55], [3.29, 0.11, 42.74], [4.8, 8.79, 42.21], [2.18, 7.04, 42.21], [1.07, 6.96, 41.69], [4.47, 8.86, 39.88], [0.73, 7.04, 39.36], [3.36, 8.79, 39.36], [2.25, 8.71, 38.83], [0.48, 0.01, 37.01], [1.93, 8.67, 36.57], [4.52, 6.98, 36.43], [3.41, 7.0, 35.9], [1.62, 8.78, 34.2], [3.0, 7.09, 33.29], [0.46, 8.85, 33.79], [4.58, 8.91, 33.33], [5.0, 1.81, 51.09], [1.14, 0.07, 50.65], [3.84, 1.82, 50.74], [2.66, 1.82, 50.37], [0.97, 3.57, 48.3], [2.47, 1.81, 47.94], [5.09, 0.06, 47.86], [3.94, 0.06, 47.42], [2.11, 1.86, 45.59], [3.62, 0.04, 45.07], [1.0, 1.79, 45.07], [5.14, 1.71, 44.55], [3.29, 3.61, 42.74], [4.8, 1.79, 42.21], [2.18, 0.03, 42.21], [1.07, 10.46, 41.69], [4.47, 1.86, 39.88], [0.73, 0.04, 39.36], [3.36, 1.79, 39.36], [2.25, 1.71, 38.83], [0.38, 3.55, 36.96], [1.93, 1.85, 36.57], [4.56, 0.0, 36.66], [3.39, 0.0, 36.31], [1.62, 1.73, 34.2], [3.13, 0.0, 34.11], [0.47, 1.65, 33.79], [4.59, 1.58, 33.33]], "relaxed_positions_A": [[5.25, 5.25, 6.51], [2.63, 2.63, 7.08], [2.62, 10.5, 9.5], [0.0, 2.63, 9.5], [0.01, 0.0, 9.15], [2.63, 2.63, 12.14], [0.0, 0.0, 12.73], [2.63, 2.63, 15.63], [5.25, 5.25, 16.23], [0.0, 2.63, 18.74], [2.63, 0.0, 18.74], [2.63, 2.63, 18.74], [0.0, 0.0, 21.25], [2.63, 2.63, 21.85], [5.25, 5.25, 24.75], [2.63, 2.63, 25.35], [2.62, 10.5, 27.88], [-0.01, 2.61, 27.81], [5.25, 10.5, 27.62], [2.61, 2.67, 30.37], [5.23, 10.5, 31.11], [5.25, 0.0, 6.51], [2.63, 7.88, 7.08], [2.62, 5.25, 9.5], [0.0, 7.88, 9.5], [0.01, 5.25, 9.15], [2.63, 7.88, 12.14], [0.0, 5.25, 12.73], [2.63, 7.88, 15.63], [5.25, 10.5, 16.23], [0.0, 7.88, 18.74], [2.63, 5.25, 18.74], [2.63, 7.88, 18.74], [0.0, 5.25, 21.25], [2.63, 7.88, 21.85], [5.25, 10.5, 24.75], [2.63, 7.88, 25.35], [2.63, 5.25, 27.78], [-0.01, 7.89, 27.81], [0.0, 5.25, 27.75], [2.61, 7.83, 30.37], [0.08, 5.25, 30.77], [5.04, 5.31, 51.06], [1.18, 3.56, 50.63], [3.88, 5.31, 50.71], [2.69, 5.32, 50.35], [1.01, 7.06, 48.28], [2.5, 5.31, 47.91], [5.12, 3.56, 47.84], [3.98, 3.56, 47.4], [2.14, 5.36, 45.57], [3.66, 3.54, 45.04], [1.03, 5.28, 45.04], [5.18, 5.21, 44.52], [3.32, 7.11, 42.71], [4.84, 5.29, 42.19], [2.21, 3.53, 42.19], [1.1, 3.46, 41.67], [4.5, 5.36, 39.85], [0.76, 3.54, 39.33], [3.39, 5.28, 39.33], [2.28, 5.21, 38.81], [0.41, 6.97, 36.96], [1.96, 5.25, 36.4], [4.54, 3.52, 36.44], [3.44, 3.51, 35.9], [1.53, 5.25, 34.0], [3.0, 3.42, 33.28], [0.34, 5.25, 33.71], [4.43, 5.25, 33.29], [5.04, 8.81, 51.06], [1.18, 7.07, 50.63], [3.88, 8.82, 50.71], [2.69, 8.82, 50.35], [1.01, 0.06, 48.28], [2.5, 8.81, 47.91], [5.12, 7.06, 47.84], [3.98, 7.06, 47.4], [2.14, 8.86, 45.57], [3.66, 7.04, 45.04], [1.03, 8.78, 45.04], [5.18, 8.71, 44.52], [3.32, 0.11, 42.71], [4.84, 8.79, 42.19], [2.21, 7.03, 42.19], [1.1, 6.96, 41.67], [4.5, 8.86, 39.85], [0.76, 7.04, 39.33], [3.39, 8.78, 39.33], [2.28, 8.71, 38.81], [0.48, 0.0, 37.0], [1.94, 8.68, 36.53], [4.55, 6.98, 36.43], [3.44, 7.0, 35.9], [1.63, 8.77, 34.18], [3.0, 7.08, 33.28], [0.47, 8.84, 33.76], [4.61, 8.9, 33.28], [5.04, 1.81, 51.06], [1.18, 0.06, 50.63], [3.88, 1.81, 50.71], [2.69, 1.81, 50.35], [1.01, 3.56, 48.28], [2.5, 1.81, 47.91], [5.12, 0.06, 47.84], [3.98, 0.06, 47.4], [2.14, 1.86, 45.57], [3.66, 0.03, 45.04], [1.03, 1.78, 45.04], [5.18, 1.71, 44.52], [3.32, 3.61, 42.71], [4.84, 1.79, 42.19], [2.21, 0.03, 42.19], [1.1, 10.46, 41.67], [4.5, 1.86, 39.85], [0.76, 0.03, 39.33], [3.39, 1.78, 39.33], [2.28, 1.71, 38.81], [0.41, 3.54, 36.96], [1.94, 1.83, 36.54], [4.57, 0.0, 36.6], [3.41, 0.0, 36.21], [1.63, 1.73, 34.19], [3.12, 0.0, 33.99], [0.47, 1.67, 33.76], [4.61, 1.6, 33.28]], "largest_force_eV_per_A": 0.045}, "run_times": ["structure search with the learned potential PET-MAD and D3 (126 atoms): 564 s on 16 vCPUs (AMD EPYC).", "r²SCAN+rVV10 potentials and edges of a bulk crystal in our DFT code, 2 runs (4 to 7 atoms): 4 to 7 s each on 16 vCPUs (AMD EPYC).", "HSE06 band edges of a bulk crystal in our DFT code, 2 runs (4 to 7 atoms): 6 to 7 s each on 16 vCPUs (AMD EPYC).", "r²SCAN+rVV10 relaxation of a slab in our DFT code, 3 runs (42 to 126 atoms): 83 to 570 s each on 16 vCPUs (Intel Xeon).", "r²SCAN+rVV10 single point of a slab in our DFT code, 3 runs (42 to 126 atoms): 28 to 123 s each on 16 vCPUs (Intel Xeon)."]}